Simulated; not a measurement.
{"formula": "KEr(NH2)4", "space_group": "C2/c", "property": "Bader charges", "method": {"name": "r²SCAN, with Bader's analysis of the density", "program": "our DFT code", "known_error": "In our tests on ten compounds of lanthanides with 4f in the core, our DFT code's charge on the lanthanide was 0.03 to 0.08 e higher than VASP's, and no other element's differed by more."}, "notes": ["Sites are numbered by element in the order of the structure's list, and are given only where an element's atoms differ by 0.05 e or more.", "A Bader charge is not an oxidation state: in a salt it's usually smaller, and in an alloy it also counts how the atoms share the space.", "Our own script averages the atoms' charges, and gives any maximum of the density on a bond between two like atoms of a non-metal or metalloid to those atoms.", "The remaining notes are on the crystal's structure and ground state.", "Er is calculated as trivalent, with its 4f electrons held in the core, so their moment and levels are left out. Its PAW file is pslibrary's, regenerated with an added f projector that was set by agreement with VASP.", "The gap in r²SCAN is usually too narrow, but the 4f levels that are left out, above all Pr's and Tb's, can really lie inside a wide gap, and make the real one narrower still."], "values": {"mean_charges_e": {"K": 0.84, "Er": 2.17, "N": -1.38, "H": 0.32}, "charges_of_unlike_sites_e": {"H1": 0.32, "H2": 0.29, "H3": 0.31, "H4": 0.34}, "mean_basin_volumes_Å3": {"K": 20.9, "Er": 13.7, "N": 18.7, "H": 5.1}}, "structure": {"cell": {"a": 7.183, "b": 16.467, "c": 5.868, "beta": 119.99}, "sites": [["K", "4e", 0, 0.1941, 0.25], ["Er", "4e", 0, 0.4345, 0.25], ["N", "8f", 0.2094, 0.336, 0.202], ["N", "8f", 0.212, 0.455, 0.7084], ["H", "8f", 0.1367, 0.0216, 0.2079], ["H", "8f", 0.1427, 0.1468, 0.7639], ["H", "8f", 0.1465, 0.3066, 0.0257], ["H", "8f", 0.214, 0.4164, 0.8457]], "relaxed_in": "r²SCAN", "starting_structure": "a guess, made by putting other elements into another crystal's structure, and relaxing or resizing it with learned potentials"}, "ground_state": {"method": "r²SCAN", "program": "our DFT code", "energy_above_hull_meV_per_atom": 0, "magnetic_order_without_4f_moments": "none"}, "run_times": {"this_property": ["Our DFT code, r²SCAN single point with Bader charges (28 atoms, 160 k-points): 12 s on 16 vCPUs (Intel Xeon)."]}}